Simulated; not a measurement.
{"formula": "Ca2Ta2O7", "space_group": "P2_1", "property": "effective masses", "method": {"name": "r²SCAN without spin–orbit coupling or phonons, as the bare bands' conductivity masses, averaged over each edge's carriers at 300 K", "program": "The DFT code and BoltzTraP2 26.3.1", "known_error": "We have no test on bands as narrow as its holes', whose masses depend strongly on the functional, and whose real carriers often hop as small polarons, while in our tests the electrons' masses of 12 semiconductors were 8% off HSE06's."}, "notes": ["A carrier's mass is the harmonic mean over directions.", "The distance to the next band is the least at one k-point, among the states within 0.1 eV of the edge.", "A density-of-states mass gives the effective density of states at 300 K, and can lie under the conductivity mass where a band isn't parabolic.", "Spin–orbit coupling on its heavy atoms can change the masses markedly.", "Coordinates of k are in the reciprocal axes of the conventional cell.", "The remaining notes are on the crystal's structure and ground state.", "In a wide-gap oxide of Ti, V, Nb, Ta, Mo or W, the gap in r²SCAN is typically 0 to 15% below the measured edge of absorption, by our tests."], "values": {"electron_mass_mₑ": 1.5, "electron_masses_by_direction_mₑ": {"along a": 0.71, "along b": 2.1, "normal to the ab plane": 13}, "electron_density_of_states_mass_mₑ": 1.7, "effective_density_of_conduction_states_at_300_K_per_cm3": 5.6e+19, "conduction_bottom_at": "Γ", "distance_to_the_next_conduction_band_eV": 0.1, "hole_mass_mₑ": 5.0, "hole_masses_by_direction_mₑ": {"along b": 2.3, "at 6° from a": 10, "at 6° from the normal to the ab plane": 16}, "hole_density_of_states_mass_mₑ": 4.3, "effective_density_of_valence_states_at_300_K_per_cm3": 2.3e+20, "valence_top_at": "zone-boundary point k = (0, 0, 0.5)", "distance_to_the_next_valence_band_eV": 0.0}, "structure": {"cell": {"a": 7.678, "b": 5.482, "c": 13.49, "beta": 98.25}, "sites": [["Ca", "2a", 0.1392, 0, 0.065], ["Ca", "2a", 0.2278, 0.4384, 0.4096], ["Ca", "2a", 0.2825, 0.9236, 0.6229], ["Ca", "2a", 0.3601, 0.4316, 0.9071], ["Ta", "2a", 0.0302, 0.4347, 0.6124], ["Ta", "2a", 0.079, 0.9432, 0.8214], ["Ta", "2a", 0.414, 0.4481, 0.1771], ["Ta", "2a", 0.4739, 0.9346, 0.3864], ["O", "2a", 0.0172, 0.1272, 0.6824], ["O", "2a", 0.0486, 0.7142, 0.5171], ["O", "2a", 0.0752, 0.211, 0.9056], ["O", "2a", 0.1107, 0.6423, 0.7187], ["O", "2a", 0.1337, 0.7209, 0.9249], ["O", "2a", 0.1737, 0.351, 0.1982], ["O", "2a", 0.2234, 0.0062, 0.3932], ["O", "2a", 0.2712, 0.342, 0.5854], ["O", "2a", 0.3264, 0.017, 0.801], ["O", "2a", 0.3686, 0.7379, 0.1128], ["O", "2a", 0.4128, 0.2416, 0.0653], ["O", "2a", 0.428, 0.6215, 0.3205], ["O", "2a", 0.4608, 0.7135, 0.5185], ["O", "2a", 0.5, 0.1372, 0.2783]], "relaxed_in": "r²SCAN", "starting_structure": "a guess, made by putting other elements into another crystal's structure, and relaxing or resizing it with learned potentials"}, "ground_state": {"method": "r²SCAN", "program": "dft", "energy_above_hull_meV_per_atom": 0, "magnetic_order": "none"}, "run_times": {"this_property": ["r²SCAN single point with band energies, 5 runs (44 atoms, 18 k-points): from 44 s (bands at 35 k-points) to 5.7 min (bands at 320 k-points) on 16 vCPUs (AMD EPYC), summing to 18 min.", "BoltzTraP2, band interpolation and Boltzmann transport (44 atoms, 12 bands, 347 irreducible k-points): 6 s on 4 vCPUs (AMD EPYC).", "Together these used 4.8 vCPU-hours."]}}